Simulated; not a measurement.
{"series": "Cr at the grain boundaries of Ru (hcp)", "what_changes": "the boundary", "about": "These values are gathered from the members' own records, and the series may have further members that aren't given here. A pair of members is compared in the methods that have both. The methods disagree on it if two put it in opposite orders, each by more than any stated margin, and it's otherwise too close to tell if one is within that margin. Signs are counted likewise. A percentage is null where the mean size is within the margin. Agreement between methods doesn't show that they're right.", "quantities": [{"quantity": "segregation energy, in eV: the guest's lowest form at the boundary less its lowest in the bulk, so negative where it's bound", "methods_and_checks": ["r²SCAN relaxations, from a learned potential's search, with the other methods as single points on those structures, scaled to their own lattices. They're at 0 K, with one guest in a small periodic cell. In our tests on 14 cases in metals, twice the area moved the lowest segregation energy by 0.04 eV on average (6% of the mean size, and at most 0.20 eV), and the change in the work of separation by 0.05 eV on average (5% of the mean size, and at most 0.39 eV). Harder searches on other potentials found a form over 0.05 eV lower, in the bulk or at the boundary, in none of 40 random cases, and on the faces in 1 of 40. This sort missed its lab check, of segregation energies in metals. Differences between guests' enthalpies in one metal were off by 0.43 eV, or 139% of their measured size. The median of three of our higher-energy boundaries stood for a polycrystal. Ours is the lowest site's energy at 0 K, while a measurement is made hot, and averages over many sites."], "members": [{"member": "Σ13 (31-40)[0001] symmetric tilt boundary", "r²SCAN": -0.34, "PBEsol": -0.45, "RPBE": -0.39}, {"member": "(10-11)[1-210] symmetric tilt boundary", "r²SCAN": -0.22, "RPBE": -0.27}, {"member": "(11-22)[1-100] symmetric tilt boundary", "r²SCAN": -0.07}, {"member": "(10-12)[1-210] symmetric tilt boundary", "RPBE": -0.45}, {"member": "(11-21)[1-100] symmetric tilt boundary", "r²SCAN": -0.24, "PBEsol": -0.21, "RPBE": -0.19}, {"member": "(20-21)[1-210] symmetric tilt boundary", "r²SCAN": -0.16}, {"member": "Σ7 (21-30)[0001] symmetric tilt boundary", "r²SCAN": -0.44}, {"member": "(11-23)[1-100] symmetric tilt boundary", "r²SCAN": -0.35}, {"member": "(21-31) twin boundary", "RPBE": -0.35}, {"member": "(11-24)[1-100] symmetric tilt boundary", "r²SCAN": -0.32, "PBEsol": -0.42, "RPBE": -0.36}]}, {"quantity": "change in the ideal work of separation, in eV for each guest, when the boundary is parted into two free faces, with the guest in its lowest form on or just under either face", "methods_and_checks": ["r²SCAN relaxations, from a learned potential's search, with the other methods as single points on those structures, scaled to their own lattices. They're at 0 K, with one guest in a small periodic cell. In our tests on 14 cases in metals, twice the area moved the lowest segregation energy by 0.04 eV on average (6% of the mean size, and at most 0.20 eV), and the change in the work of separation by 0.05 eV on average (5% of the mean size, and at most 0.39 eV). Harder searches on other potentials found a form over 0.05 eV lower, in the bulk or at the boundary, in none of 40 random cases, and on the faces in 1 of 40. This sort passed its lab check, of the sign of a guest's effect on cohesion in metals. Most of those measurements are loose, and the size of the change is unchecked."], "members": [{"member": "Σ13 (31-40)[0001] symmetric tilt boundary", "note": "In r²SCAN and RPBE, on the faces, the cell without the guest is magnetic, which may be an artefact.", "r²SCAN": -0.31}, {"member": "(10-11)[1-210] symmetric tilt boundary", "r²SCAN": -0.09}, {"member": "(11-22)[1-100] symmetric tilt boundary", "r²SCAN": -0.4}, {"member": "(10-12)[1-210] symmetric tilt boundary", "r²SCAN": -0.07}, {"member": "(11-21)[1-100] symmetric tilt boundary", "note": "In r²SCAN, on the faces, the cell without the guest is magnetic, which may be an artefact.", "r²SCAN": -0.45, "PBEsol": 0.1, "RPBE": -0.06}, {"member": "(20-21)[1-210] symmetric tilt boundary", "r²SCAN": -0.25}, {"member": "Σ7 (21-30)[0001] symmetric tilt boundary", "r²SCAN": -0.18}, {"member": "(11-23)[1-100] symmetric tilt boundary", "r²SCAN": -0.32}, {"member": "(21-31) twin boundary", "note": "In r²SCAN, on the faces, the cell without the guest is magnetic, which may be an artefact.", "r²SCAN": -0.45, "PBEsol": 0.27, "RPBE": 0.06}, {"member": "(11-24)[1-100] symmetric tilt boundary", "note": "In r²SCAN, on the faces, the cell without the guest is magnetic, which may be an artefact.", "r²SCAN": -0.44, "PBEsol": 0.26, "RPBE": 0.02}]}]}